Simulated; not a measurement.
{"material": "Fm-3m NaCl(110) on P3₂21 SiO₂(10-10)", "family": "junctions of semiconductors and insulators", "design": {"substrate": "SiO2", "film": "NaCl", "fit": 1}, "method": "One abrupt interface between two stoichiometric slabs in vacuum, at 0 K, with the film strained to the substrate. Indices are on the axes of each space group's standard setting. Each crystal was relaxed beforehand in r²SCAN+rVV10 in VASP. The learned potential PET-MAD ranked its faces and endings, and with D3 chose the arrangement, and but for magnetic metals and some other magnets set the film's thinning and inner displacements and each slab's far face, which DFT holds as they are. r²SCAN+rVV10 in our DFT code (PAW, 480 eV, dipole correction) relaxed up to 6 Å on each side of the interface, and the same atoms of each slab alone, for up to three pairs of endings. The values are those of the pair with the highest work of separation less the cost of its two cuts, which is the potential's. That pair's bare substrate is then looked up in a table, made once beforehand, of the slabs that this library's calculations relaxed for the same cut of that face. The lowest in the same cell and on the same k-mesh is taken, unless one on another mesh, or in a smaller cell that tiles this one, is clearly lower. Any with more paired anions is passed over. The table's slab is run as it stands, in this cell and on this k-mesh, and here it's 1.45 J/m² lower than the search's own. So the work of separation, the substrate's bare levels and the dipole are that slab's. The bare film is the search's own, and may not be its lowest. The film is then joined to that slab again, as it is wherever under 0.5 J/m² of work is left. On that build the new cell ends 0.32 J/m² below the first, so it's reported, and its positions from the learned potential are that placing's. The single points of both bare slabs are then that build's too, as are the bulk runs that line the slabs up. HSE06's edges are from an earlier build, and keep the places that they have there against the middle of r²SCAN+rVV10's gap. Band edges are those of the unstrained bulk crystals in HSE06, plus any spin–orbit shift, lined up by the atoms' potentials in each slab's middle, and followed to the interface along any field there.", "check_against_measurements": {"summary": "The valence offsets were compared with published measurements on 103 pairs, whatever face was measured, and the conduction offsets on 40, many of them derived from measured gaps. They were 0.91 and 0.93 eV off (root mean square). Half of the valence offsets were within 0.38 eV, but 19 missed by over 1 eV, and the worst by 3.9 eV. Sorted afterwards, those with a face that is said to be made neutral by a partly filled plane, or with a warning of a field, did no better than predicting no change, and those with a gap of over 6 eV were about 1.2 eV off. The work and the dipole are unchecked. About a fifth of the library was added after this comparison: most of its magnets, ordered alloys and semimetals, every crystal of over 24 atoms, and those with Pr, Nd or a noble gas.", "properties": {"valence offset": {"bar": "missed, with a mean error in a change of 0.92 eV, against a bar of 0.35 and 1.76 for predicting no change", "least_change_taken_as_resolved": "0.95 eV"}, "conduction offset": {"bar": "missed, with a mean error in a change of 0.70 eV, against a bar of 0.35 and 1.42 for predicting no change", "least_change_taken_as_resolved": "0.95 eV"}}}, "known_limit": "Our DFT code often warns that a k-mesh, which is shifted off Γ, lacks the crystal's symmetry. For 107 bulk crystals with that warning, the HSE06 gaps were within 0.1 eV of VASP's. Its effect on the slabs is untested.", "warnings": ["Nothing tests how far the two crystals would react in time, or whether this interface could be grown. Other faces, endings or oxygen contents can give very different values."], "caution": "Some of these results are doubtful; see the notes after them.", "substrate": {"formula": "SiO2", "space_group": "P3_221", "lattice_lengths_A": [4.874, 4.874, 5.383], "face": "(10-10)", "cells_in_the_ending": 1, "outer_planes_before_relaxing": "O, Si at 0.6 Å, O at 1.1 Å, O at 1.7 Å", "on_the_relaxed_bare_face": "each element's outermost atom lies at a depth of 0.0 Å for O and 0.8 Å for Si", "hse06_gap_eV": 7.86, "r2scan_rvv10_gap_without_spin_orbit_coupling_eV": 6.59, "spin_orbit_coupling_included": false, "bare_ionisation_energy_eV": 9.48, "bare_electron_affinity_eV": 1.61}, "film": {"formula": "NaCl", "space_group": "Fm-3m", "lattice_lengths_A": [5.551, 5.551, 5.551], "face": "(110)", "cells_in_the_ending": 1, "outer_planes_before_relaxing": "NaCl, NaCl at 2.0 Å", "on_the_relaxed_bare_face": "each element's outermost atom lies at a depth of 0.0 Å for Cl and 0.2 Å for Na", "note": "The lattice lengths are the unstrained crystal's, and the bare levels the strained film's.", "hse06_gap_eV": 6.69, "r2scan_rvv10_gap_without_spin_orbit_coupling_eV": 6.02, "spin_orbit_coupling_included": false, "bare_ionisation_energy_eV": 7.77, "bare_electron_affinity_eV": 1.09}, "fit": "5 cells of NaCl(110) on 4 of SiO₂(10-10), with [001] along [0001], in 104.9 Å² and 280 atoms; the film is strained by −0.7% and −3.0% in the plane and +1.3% along its normal", "values": {"valence_offset_eV": 1.96, "conduction_offset_eV": 0.78, "work_of_separation_J_per_m2": 0.17, "shortest_distance_across_A": 3.06, "interface_dipole_eV": 0.25, "alignment": "staggered (type II), with the lower conduction edge in SiO₂ and the higher valence edge in NaCl"}, "standard_errors": {}, "definitions": {"valence_offset_eV": "The film's valence edge less the substrate's.", "conduction_offset_eV": "The film's conduction edge less the substrate's.", "work_of_separation_J_per_m2": "The energy to part the interface into two relaxed slabs, with the film still strained.", "shortest_distance_across_A": "The shortest distance between an atom of the substrate and one of the film.", "interface_dipole_eV": "How far joining raises the film's levels against the substrate's, from where a common vacuum level puts them."}, "search": ["the learned potential PET-MAD, with D3's dispersion, relaxed 32 placings of 2 pairs of endings, and has a work of separation of 1.26 J/m² for the first joined cell, against its own bare slabs", "SiO₂ ends, before relaxing and in one cell of its face, in O, Si at 0.6 Å, O at 1.1 Å, O at 1.7 Å", "NaCl ends, before relaxing and in one cell of its face, in NaCl, NaCl at 2.0 Å"], "other_endings": ["with SiO₂ ending in O, SiO at 0.7 Å, SiO at 1.2 Å, O at 1.9 Å, the search's own cells rank 0.15 J/m² behind in the same DFT, and that pair was taken no further"], "bonding": "shortest distance across 3.06 Å (Na–O, the film's atom first); contacts within 1.17 times their covalent radii and 0.7 Å of both atoms' shortest: none", "structure": {"cell_A": [[0.0, 5.383, 0.0], [-19.496, 0.0, 0.0], [0.0, 0.0, 53.76]], "symbols": "O O Si Si O O O Si O O O Si Si O O O Si O O O Si Si O O O Si O O O Si Si O O O Si O O O Si Si O O O Si O O O Si Si O O O Si O O O Si Si O O O Si O O O Si Si O O O Si O O O Si Si O O O Si O O O Si Si O O O Si O O O Si Si O O O Si O O O Si Si O O O Si O O O Si Si O O O Si O O O Si Si O O O Si O O O Si Si O O O Si O O O Si Si O O O Si O O O Si Si O O O Si O O O Si Si O O O Si O O O Si Si O O O Si O O O Si Si O O O Si O Na Cl Na Cl Na Cl Na Cl Na Cl Na Cl Na Cl Na Cl Na Cl Na Cl Na Cl Na Cl Na Cl Na Cl Na Cl Na Cl Na Cl Na Cl Na Cl Na Cl Na Cl Na Cl Na Cl Na Cl Na Cl Na Cl Na Cl Na Cl Na Cl Na Cl Na Cl Na Cl Na Cl Na Cl Na Cl Na Cl Na Cl Na Cl Na Cl Na Cl Na Cl Na Cl Na Cl Na Cl Na Cl Na Cl Na Cl Na Cl Na Cl Na Cl", "substrate_atoms": 180, "positions_from_the_learned_potential_A": [[-13.64, 3.95, 6.81], [-11.87, 0.76, 7.05], [-10.78, 1.58, 7.82], [-13.15, 5.16, 7.6], [-9.34, 1.03, 7.91], [-11.06, 2.8, 8.76], [-12.65, 4.86, 9.16], [-11.99, 3.59, 9.86], [-13.0, 2.47, 10.43], [-11.05, 4.16, 11.05], [-10.09, 1.18, 11.57], [-13.49, 1.8, 11.81], [-11.05, 0.0, 12.11], [-12.53, 0.6, 12.34], [-13.51, 2.98, 12.91], [-10.51, 4.78, 13.51], [-14.45, 3.59, 14.08], [-10.51, 2.4, 14.64], [-13.51, 4.19, 15.24], [-12.53, 1.19, 15.81], [-11.05, 1.79, 16.04], [-13.49, 0.0, 16.34], [-10.09, 0.6, 16.56], [-11.08, 2.98, 17.13], [-12.95, 4.78, 17.73], [-12.01, 3.59, 18.3], [-12.95, 2.4, 18.86], [-11.08, 4.19, 19.46], [-10.09, 1.19, 20.03], [-13.49, 1.79, 20.26], [-11.05, 0.0, 20.56], [-12.53, 0.6, 20.78], [-13.51, 2.98, 21.35], [-10.49, 4.79, 21.95], [-14.59, 3.47, 22.46], [-10.79, 2.27, 22.68], [-13.88, 3.79, 23.87], [-12.88, 1.12, 23.99], [-11.43, 1.82, 24.09], [-13.83, 0.92, 25.31], [-10.49, 0.75, 24.85], [-11.61, 3.19, 24.99], [-13.34, 4.99, 26.12], [-13.15, 3.6, 25.31], [-13.74, 2.32, 26.14], [-8.76, 3.95, 6.81], [-7.0, 0.76, 7.05], [-5.91, 1.58, 7.82], [-8.28, 5.16, 7.6], [-4.47, 1.03, 7.91], [-6.19, 2.8, 8.76], [-7.78, 4.86, 9.16], [-7.11, 3.59, 9.86], [-8.12, 2.47, 10.43], [-6.18, 4.16, 11.05], [-5.22, 1.18, 11.57], [-8.62, 1.8, 11.81], [-6.18, 0.0, 12.11], [-7.66, 0.6, 12.34], [-8.64, 2.98, 12.91], [-5.64, 4.78, 13.51], [-9.57, 3.59, 14.08], [-5.64, 2.4, 14.64], [-8.64, 4.19, 15.24], [-7.66, 1.19, 15.81], [-6.18, 1.79, 16.04], [-8.62, 0.0, 16.34], [-5.22, 0.6, 16.56], [-6.2, 2.98, 17.13], [-8.07, 4.78, 17.73], [-7.14, 3.59, 18.3], [-8.07, 2.4, 18.86], [-6.2, 4.19, 19.46], [-5.22, 1.19, 20.03], [-8.62, 1.79, 20.26], [-6.18, 0.0, 20.56], [-7.66, 0.6, 20.78], [-8.64, 2.98, 21.35], [-5.62, 4.79, 21.95], [-9.71, 3.47, 22.46], [-5.91, 2.26, 22.68], [-9.01, 3.79, 23.87], [-8.01, 1.12, 23.99], [-6.55, 1.82, 24.09], [-8.96, 0.92, 25.31], [-5.61, 0.75, 24.85], [-6.74, 3.19, 24.99], [-8.46, 4.99, 26.12], [-8.27, 3.6, 25.31], [-8.86, 2.32, 26.14], [-3.89, 3.95, 6.81], [-2.12, 0.76, 7.05], [-1.04, 1.58, 7.82], [-3.41, 5.16, 7.6], [-19.09, 1.03, 7.91], [-1.32, 2.8, 8.76], [-2.9, 4.86, 9.16], [-2.24, 3.59, 9.86], [-3.25, 2.47, 10.43], [-1.3, 4.16, 11.05], [-0.34, 1.18, 11.57], [-3.75, 1.8, 11.81], [-1.31, 0.0, 12.11], [-2.78, 0.6, 12.34], [-3.77, 2.98, 12.91], [-0.76, 4.78, 13.51], [-4.7, 3.59, 14.08], [-0.76, 2.4, 14.64], [-3.77, 4.19, 15.24], [-2.78, 1.19, 15.81], [-1.31, 1.79, 16.04], [-3.74, 0.0, 16.34], [-0.35, 0.6, 16.56], [-1.33, 2.98, 17.13], [-3.2, 4.78, 17.73], [-2.26, 3.59, 18.3], [-3.2, 2.4, 18.86], [-1.33, 4.19, 19.46], [-0.35, 1.19, 20.03], [-3.74, 1.79, 20.26], [-1.31, 0.0, 20.56], [-2.78, 0.6, 20.78], [-3.77, 2.98, 21.35], [-0.74, 4.79, 21.95], [-4.84, 3.47, 22.46], [-1.04, 2.27, 22.68], [-4.13, 3.79, 23.87], [-3.13, 1.12, 23.99], [-1.68, 1.82, 24.09], [-4.09, 0.92, 25.31], [-0.74, 0.75, 24.85], [-1.86, 3.19, 24.99], [-3.59, 4.99, 26.12], [-3.4, 3.6, 25.31], [-3.99, 2.32, 26.14], [-18.51, 3.95, 6.81], [-16.74, 0.76, 7.05], [-15.66, 1.58, 7.82], [-18.03, 5.16, 7.6], [-14.22, 1.03, 7.91], [-15.94, 2.8, 8.76], [-17.53, 4.86, 9.16], [-16.86, 3.59, 9.86], [-17.87, 2.47, 10.43], [-15.92, 4.16, 11.05], [-14.96, 1.18, 11.57], [-18.37, 1.8, 11.81], [-15.93, 0.0, 12.11], [-17.4, 0.6, 12.34], [-18.39, 2.98, 12.91], [-15.38, 4.78, 13.51], [-19.32, 3.59, 14.08], [-15.38, 2.4, 14.64], [-18.39, 4.19, 15.24], [-17.4, 1.19, 15.81], [-15.93, 1.79, 16.04], [-18.36, 0.0, 16.34], [-14.97, 0.6, 16.56], [-15.95, 2.98, 17.13], [-17.82, 4.78, 17.73], [-16.89, 3.59, 18.3], [-17.82, 2.4, 18.86], [-15.95, 4.19, 19.46], [-14.97, 1.19, 20.03], [-18.36, 1.79, 20.26], [-15.93, 0.0, 20.56], [-17.4, 0.6, 20.78], [-18.39, 2.98, 21.35], [-15.37, 4.79, 21.95], [-19.46, 3.47, 22.46], [-15.66, 2.26, 22.68], [-18.75, 3.79, 23.87], [-17.76, 1.12, 23.99], [-16.3, 1.82, 24.09], [-18.71, 0.92, 25.31], [-15.36, 0.75, 24.85], [-16.48, 3.19, 24.99], [-18.21, 4.99, 26.12], [-18.02, 3.6, 25.31], [-18.61, 2.32, 26.14], [-14.34, 0.6, 46.73], [-14.33, 3.29, 46.95], [-12.38, 3.29, 45.0], [-16.29, 0.6, 44.89], [-14.34, 0.6, 42.9], [-14.34, 3.29, 42.95], [-16.29, 3.29, 40.95], [-12.39, 0.6, 40.95], [-14.34, 0.6, 38.96], [-14.34, 3.29, 38.96], [-12.39, 3.29, 36.97], [-16.29, 0.6, 36.97], [-14.34, 0.6, 34.98], [-14.34, 3.29, 34.98], [-12.39, 3.29, 33.03], [-12.39, 0.6, 32.98], [-14.34, 0.6, 30.93], [-14.34, 3.29, 31.04], [-12.39, 3.29, 29.19], [-12.38, 0.59, 28.98], [-18.24, 0.6, 46.73], [-18.23, 3.29, 46.95], [-16.28, 3.29, 45.0], [-0.69, 0.6, 44.89], [-18.24, 0.6, 42.9], [-18.24, 3.29, 42.95], [-0.69, 3.29, 40.95], [-16.29, 0.6, 40.95], [-18.24, 0.6, 38.96], [-18.24, 3.29, 38.96], [-16.29, 3.29, 36.97], [-0.69, 0.6, 36.97], [-18.24, 0.6, 34.98], [-18.24, 3.29, 34.98], [-16.29, 3.29, 33.03], [-16.29, 0.6, 32.98], [-18.23, 0.6, 30.93], [-18.24, 3.29, 31.04], [-16.29, 3.29, 29.19], [-16.28, 0.6, 28.98], [-2.65, 0.6, 46.73], [-2.64, 3.29, 46.95], [-0.69, 3.29, 45.0], [-4.59, 0.6, 44.89], [-2.64, 0.6, 42.9], [-2.64, 3.29, 42.95], [-4.59, 3.29, 40.95], [-0.69, 0.6, 40.95], [-2.64, 0.6, 38.96], [-2.64, 3.29, 38.96], [-0.69, 3.29, 36.97], [-4.59, 0.6, 36.97], [-2.64, 0.6, 34.98], [-2.64, 3.29, 34.98], [-0.7, 3.29, 33.03], [-0.69, 0.6, 32.98], [-2.64, 0.6, 30.92], [-2.64, 3.29, 31.04], [-0.69, 3.29, 29.19], [-0.69, 0.6, 28.98], [-6.55, 0.6, 46.73], [-6.54, 3.29, 46.95], [-4.59, 3.29, 45.0], [-8.49, 0.6, 44.89], [-6.54, 0.6, 42.9], [-6.54, 3.29, 42.95], [-8.49, 3.29, 40.95], [-4.59, 0.6, 40.95], [-6.54, 0.6, 38.96], [-6.54, 3.29, 38.96], [-4.59, 3.29, 36.97], [-8.49, 0.6, 36.97], [-6.54, 0.6, 34.98], [-6.54, 3.29, 34.98], [-4.59, 3.29, 33.03], [-4.59, 0.6, 32.98], [-6.54, 0.6, 30.93], [-6.54, 3.29, 31.04], [-4.6, 3.29, 29.19], [-4.59, 0.6, 28.98], [-10.44, 0.6, 46.73], [-10.43, 3.29, 46.95], [-8.48, 3.29, 45.0], [-12.39, 0.6, 44.89], [-10.44, 0.6, 42.9], [-10.44, 3.29, 42.95], [-12.39, 3.29, 40.95], [-8.49, 0.6, 40.95], [-10.44, 0.6, 38.96], [-10.44, 3.29, 38.96], [-8.49, 3.29, 36.97], [-12.39, 0.6, 36.97], [-10.44, 0.6, 34.98], [-10.44, 3.29, 34.98], [-8.49, 3.29, 33.03], [-8.49, 0.6, 32.98], [-10.44, 0.6, 30.93], [-10.44, 3.29, 31.04], [-8.49, 3.29, 29.19], [-8.49, 0.6, 28.98]], "relaxed_positions_A": [[-13.64, 3.95, 6.81], [-11.87, 0.76, 7.05], [-10.78, 1.58, 7.82], [-13.15, 5.16, 7.6], [-9.34, 1.03, 7.91], [-11.06, 2.8, 8.76], [-12.65, 4.86, 9.16], [-11.99, 3.59, 9.86], [-13.0, 2.47, 10.43], [-11.05, 4.16, 11.05], [-10.09, 1.18, 11.57], [-13.49, 1.8, 11.81], [-11.05, 0.0, 12.11], [-12.53, 0.6, 12.34], [-13.51, 2.98, 12.91], [-10.51, 4.78, 13.51], [-14.45, 3.59, 14.08], [-10.51, 2.4, 14.64], [-13.51, 4.19, 15.24], [-12.53, 1.19, 15.81], [-11.05, 1.79, 16.04], [-13.49, 0.0, 16.34], [-10.09, 0.6, 16.56], [-11.08, 2.98, 17.13], [-12.95, 4.78, 17.73], [-12.01, 3.59, 18.3], [-12.95, 2.4, 18.86], [-11.08, 4.19, 19.46], [-10.09, 1.19, 20.03], [-13.49, 1.79, 20.26], [-11.05, 0.0, 20.56], [-12.53, 0.6, 20.78], [-13.51, 2.98, 21.35], [-10.5, 4.78, 21.95], [-14.59, 3.47, 22.46], [-10.78, 2.26, 22.71], [-13.88, 3.79, 23.87], [-12.87, 1.12, 24.04], [-11.41, 1.83, 24.13], [-13.83, 0.93, 25.37], [-10.46, 0.79, 24.9], [-11.6, 3.21, 25.0], [-13.35, 4.98, 26.13], [-13.15, 3.61, 25.31], [-13.73, 2.35, 26.17], [-8.76, 3.95, 6.81], [-7.0, 0.76, 7.05], [-5.91, 1.58, 7.82], [-8.28, 5.16, 7.6], [-4.47, 1.03, 7.91], [-6.19, 2.8, 8.76], [-7.78, 4.86, 9.16], [-7.11, 3.59, 9.86], [-8.12, 2.47, 10.43], [-6.18, 4.16, 11.05], [-5.22, 1.18, 11.57], [-8.62, 1.8, 11.81], [-6.18, 0.0, 12.11], [-7.66, 0.6, 12.34], [-8.64, 2.98, 12.91], [-5.64, 4.78, 13.51], [-9.57, 3.59, 14.08], [-5.64, 2.4, 14.64], [-8.64, 4.19, 15.24], [-7.66, 1.19, 15.81], [-6.18, 1.79, 16.04], [-8.62, 0.0, 16.34], [-5.22, 0.6, 16.56], [-6.2, 2.98, 17.13], [-8.07, 4.78, 17.73], [-7.14, 3.59, 18.3], [-8.07, 2.4, 18.86], [-6.2, 4.19, 19.46], [-5.22, 1.19, 20.03], [-8.62, 1.79, 20.26], [-6.18, 0.0, 20.56], [-7.66, 0.6, 20.78], [-8.64, 2.98, 21.35], [-5.62, 4.78, 21.95], [-9.71, 3.47, 22.46], [-5.89, 2.26, 22.71], [-8.99, 3.81, 23.86], [-7.99, 1.14, 24.03], [-6.52, 1.84, 24.12], [-8.94, 0.95, 25.37], [-5.59, 0.79, 24.92], [-6.71, 3.22, 24.99], [-8.44, 4.99, 26.12], [-8.25, 3.63, 25.29], [-8.83, 2.37, 26.17], [-3.89, 3.95, 6.81], [-2.12, 0.76, 7.05], [-1.04, 1.58, 7.82], [-3.41, 5.16, 7.6], [-19.09, 1.03, 7.91], [-1.32, 2.8, 8.76], [-2.9, 4.86, 9.16], [-2.24, 3.59, 9.86], [-3.25, 2.47, 10.43], [-1.3, 4.16, 11.05], [-0.34, 1.18, 11.57], [-3.75, 1.8, 11.81], [-1.31, 0.0, 12.11], [-2.78, 0.6, 12.34], [-3.77, 2.98, 12.91], [-0.76, 4.78, 13.51], [-4.7, 3.59, 14.08], [-0.76, 2.4, 14.64], [-3.77, 4.19, 15.24], [-2.78, 1.19, 15.81], [-1.31, 1.79, 16.04], [-3.74, 0.0, 16.34], [-0.35, 0.6, 16.56], [-1.33, 2.98, 17.13], [-3.2, 4.78, 17.73], [-2.26, 3.59, 18.3], [-3.2, 2.4, 18.86], [-1.33, 4.19, 19.46], [-0.35, 1.19, 20.03], [-3.74, 1.79, 20.26], [-1.31, 0.0, 20.56], [-2.78, 0.6, 20.78], [-3.77, 2.98, 21.35], [-0.75, 4.78, 21.95], [-4.83, 3.48, 22.47], [-1.03, 2.26, 22.7], [-4.11, 3.82, 23.87], [-3.13, 1.16, 24.04], [-1.66, 1.84, 24.12], [-4.07, 0.96, 25.38], [-0.73, 0.78, 24.89], [-1.83, 3.22, 24.99], [-3.54, 5.01, 26.12], [-3.37, 3.64, 25.3], [-3.96, 2.39, 26.18], [-18.51, 3.95, 6.81], [-16.74, 0.76, 7.05], [-15.66, 1.58, 7.82], [-18.03, 5.16, 7.6], [-14.22, 1.03, 7.91], [-15.94, 2.8, 8.76], [-17.53, 4.86, 9.16], [-16.86, 3.59, 9.86], [-17.87, 2.47, 10.43], [-15.92, 4.16, 11.05], [-14.96, 1.18, 11.57], [-18.37, 1.8, 11.81], [-15.93, 0.0, 12.11], [-17.4, 0.6, 12.34], [-18.39, 2.98, 12.91], [-15.38, 4.78, 13.51], [-19.32, 3.59, 14.08], [-15.38, 2.4, 14.64], [-18.39, 4.19, 15.24], [-17.4, 1.19, 15.81], [-15.93, 1.79, 16.04], [-18.36, 0.0, 16.34], [-14.97, 0.6, 16.56], [-15.95, 2.98, 17.13], [-17.82, 4.78, 17.73], [-16.89, 3.59, 18.3], [-17.82, 2.4, 18.86], [-15.95, 4.19, 19.46], [-14.97, 1.19, 20.03], [-18.36, 1.79, 20.26], [-15.93, 0.0, 20.56], [-17.4, 0.6, 20.78], [-18.39, 2.98, 21.35], [-15.37, 4.78, 21.95], [-19.46, 3.47, 22.47], [-15.67, 2.27, 22.7], [-18.74, 3.8, 23.87], [-17.76, 1.14, 24.05], [-16.29, 1.83, 24.12], [-18.71, 0.94, 25.38], [-15.35, 0.77, 24.88], [-16.47, 3.21, 25.01], [-18.21, 4.99, 26.14], [-18.01, 3.62, 25.31], [-18.61, 2.37, 26.18], [-14.34, 0.6, 46.69], [-14.33, 3.29, 46.9], [-12.38, 3.29, 44.96], [-16.29, 0.6, 44.84], [-14.34, 0.6, 42.85], [-14.33, 3.29, 42.91], [-16.29, 3.29, 40.9], [-12.39, 0.6, 40.9], [-14.34, 0.6, 38.91], [-14.34, 3.29, 38.91], [-12.39, 3.29, 36.93], [-16.29, 0.6, 36.93], [-14.34, 0.6, 34.94], [-14.34, 3.29, 34.94], [-12.39, 3.3, 32.98], [-12.41, 0.6, 32.96], [-14.33, 0.62, 30.87], [-14.35, 3.31, 30.97], [-12.39, 3.32, 29.13], [-12.32, 0.64, 28.99], [-18.24, 0.6, 46.69], [-18.23, 3.29, 46.9], [-16.28, 3.29, 44.96], [-0.69, 0.6, 44.84], [-18.24, 0.6, 42.85], [-18.23, 3.29, 42.91], [-0.69, 3.29, 40.9], [-16.29, 0.6, 40.9], [-18.24, 0.6, 38.91], [-18.24, 3.29, 38.91], [-16.29, 3.29, 36.93], [-0.69, 0.6, 36.93], [-18.24, 0.6, 34.94], [-18.24, 3.29, 34.94], [-16.3, 3.29, 32.97], [-16.3, 0.6, 32.91], [-18.23, 0.59, 30.8], [-18.23, 3.28, 30.9], [-16.25, 3.3, 29.06], [-16.23, 0.61, 28.83], [-2.64, 0.6, 46.69], [-2.63, 3.29, 46.9], [-0.68, 3.29, 44.96], [-4.59, 0.6, 44.84], [-2.64, 0.6, 42.85], [-2.64, 3.29, 42.91], [-4.59, 3.29, 40.9], [-0.69, 0.6, 40.9], [-2.64, 0.6, 38.91], [-2.64, 3.29, 38.91], [-0.69, 3.29, 36.93], [-4.59, 0.6, 36.93], [-2.64, 0.6, 34.94], [-2.64, 3.29, 34.94], [-0.69, 3.29, 32.94], [-0.68, 0.59, 32.9], [-2.65, 0.58, 30.83], [-2.62, 3.27, 30.9], [-0.65, 3.25, 28.99], [-0.72, 0.57, 28.81], [-6.54, 0.6, 46.69], [-6.53, 3.29, 46.9], [-4.58, 3.29, 44.96], [-8.49, 0.6, 44.84], [-6.54, 0.6, 42.85], [-6.54, 3.29, 42.91], [-8.49, 3.29, 40.9], [-4.59, 0.6, 40.9], [-6.54, 0.6, 38.91], [-6.54, 3.29, 38.91], [-4.59, 3.29, 36.93], [-8.49, 0.6, 36.93], [-6.54, 0.6, 34.94], [-6.54, 3.29, 34.94], [-4.58, 3.29, 32.95], [-4.57, 0.59, 32.94], [-6.55, 0.59, 30.94], [-6.53, 3.29, 30.97], [-4.6, 3.26, 29.04], [-4.68, 0.57, 28.96], [-10.44, 0.6, 46.69], [-10.43, 3.29, 46.9], [-8.48, 3.29, 44.96], [-12.39, 0.6, 44.84], [-10.44, 0.6, 42.85], [-10.44, 3.29, 42.91], [-12.39, 3.29, 40.9], [-8.49, 0.6, 40.9], [-10.44, 0.6, 38.91], [-10.44, 3.29, 38.91], [-8.49, 3.29, 36.93], [-12.39, 0.6, 36.93], [-10.44, 0.6, 34.94], [-10.44, 3.29, 34.94], [-8.48, 3.29, 32.98], [-8.49, 0.6, 32.98], [-10.44, 0.61, 30.96], [-10.45, 3.31, 31.01], [-8.52, 3.29, 29.12], [-8.51, 0.61, 29.08]], "largest_force_eV_per_A": 0.031}, "notes_on_the_results": {"warnings": ["The joined cell has rearranged, moving an atom of Si in SiO₂ by 1.8 Å, and another search could end elsewhere.", "Alone, the slab of SiO₂ has rearranged, moving an atom of Si by 1.8 Å, much as in the joined cell. Its bare levels are that slab's, and the work is measured against it.", "The comparison with measurements had each search's own bare slabs and joined cell, so it doesn't test a work that is found this way."]}, "run_times": ["structure search with the learned potential PET-MAD and D3 (280 atoms): 2,313 s on 16 vCPUs (AMD EPYC).", "r²SCAN+rVV10 potentials and edges of a bulk crystal in our DFT code, 2 runs (2 to 9 atoms): 4 to 8 s each on 16 vCPUs (AMD EPYC).", "HSE06 band edges of a bulk crystal in our DFT code, 2 runs (2 to 9 atoms): 5 to 16 s each on 16 vCPUs (AMD EPYC, Intel Xeon).", "r²SCAN+rVV10 relaxation of a slab in our DFT code, 5 runs (100 to 280 atoms): 46 to 708 s each on 16 vCPUs (AMD EPYC).", "r²SCAN+rVV10 single point of a slab in our DFT code, 5 runs (100 to 280 atoms): 41 to 497 s each on 16 vCPUs (AMD EPYC, Intel Xeon).", "r²SCAN+rVV10 single point of the table's slab in our DFT code (180 atoms): 280 s on 16 vCPUs (Intel Xeon).", "r²SCAN+rVV10 single point of a slab in our DFT code, 2 runs (280 atoms): 134 to 220 s each on 32 vCPUs (Intel Xeon).", "r²SCAN+rVV10 single point of a slab in our DFT code (180 atoms): 68 s on 16 vCPUs (Intel Xeon).", "r²SCAN+rVV10 single point of a slab in our DFT code (100 atoms): 63 s on 8 vCPUs (AMD EPYC).", "potentials and band edges of a bulk crystal in our DFT code, in r²SCAN+rVV10, 2 runs (2 to 9 atoms): 4 to 6 s each on 16 vCPUs (Intel Xeon).", "search of a film's placings with the learned potential PET-MAD and D3 (280 atoms): 317 s on 16 vCPUs (AMD EPYC).", "r²SCAN+rVV10 relaxation of a slab in our DFT code (280 atoms): 410 s on 32 vCPUs (Intel Xeon).", "HSE06 band edges of SiO₂, at listed points and over the zone, in our DFT code (9 atoms): 8 s on 16 vCPUs (AMD EPYC).", "HSE06 band edges of NaCl, at listed points and over the zone, in our DFT code (2 atoms): 6 s on 16 vCPUs (AMD EPYC)."]}